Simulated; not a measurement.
{"formula": "La2NiGa7", "space_group": "P4mm", "property": "plasma frequency and Fermi velocity", "method": {"name": "r²SCAN", "program": "The DFT code and BoltzTraP2 26.3.1", "known_error": "In our tests on 28 metals, its plasma frequencies missed the measured ones by 13% in the median and were mostly too high, most of all in the magnets Fe and FeSn, at 1.7 and 2.6 times the measured."}, "notes": ["BoltzTraP2 interpolated the bands from 660 irreducible k-points. The sums over the Fermi surface are at 300 K, without spin–orbit coupling. The plasma frequency is Drude's, unscreened. All electrons are taken to have one mean free path λ, which isn't calculated. Correlations that make electrons heavier are left out."], "values": {"plasma_frequency_eV": 3.21, "rms_fermi_velocity_1e5_m_per_s": 6.31, "resistivity_times_mean_free_path_1e-16_ohm_m2": 33.3, "lowest_plasma_frequency_eV": 2.03, "highest_plasma_frequency_eV": 3.66, "resistivity_times_mean_free_path_along_best_axis_1e-16_ohm_m2": 26.6, "resistivity_times_mean_free_path_along_worst_axis_1e-16_ohm_m2": 68.1}, "structure": {"cell": {"a": 4.332, "c": 10.359}, "sites": [["La", "1a", 0, 0, 0], ["La", "1b", 0.5, 0.5, 0.4844], ["Ni", "1a", 0, 0, 0.3486], ["Ga", "1a", 0, 0, 0.5754], ["Ga", "1b", 0.5, 0.5, 0.1023], ["Ga", "1b", 0.5, 0.5, 0.8627], ["Ga", "2c", 0.5, 0, 0.2482], ["Ga", "2c", 0.5, 0, 0.7284]], "relaxed_in": "r²SCAN", "starting_structure": "a guess, made by putting other elements into another crystal's structure, and relaxing or resizing it with learned potentials"}, "ground_state": {"method": "r²SCAN", "program": "dft", "energy_above_hull_meV_per_atom": 15, "magnetic_order": "none"}, "notes_on_the_results": {"notes": ["The plasma frequency is 3.66 eV in the ab plane and 2.03 along c, with a root mean square of 3.21. On their own k-mesh, these sums have 0.19 states per eV and atom at the Fermi level.", "The resistivity times λ is 26.6 × 10⁻¹⁶ Ω m² in the ab plane and 68.1 along c, with a harmonic mean of 33.3.", "The remaining notes are on the crystal's structure and ground state.", "The crystal lies 15 meV per atom above another structure of this formula, one built by analogy with a form of La₂NiAl₇, in space group I4_1md."]}, "run_times": {"this_property": ["r²SCAN single point with band energies (10 atoms, 256 k-points, bands at 50 k-points): 25 s on 4 vCPUs (Intel Xeon).", "r²SCAN single point with band energies, 6 runs (10 atoms, 256 k-points): from 9 s (bands at 115 k-points) to 31 s (bands at 660 k-points) on 16 vCPUs (AMD EPYC), summing to 2.2 min.", "BoltzTraP2, band interpolation and Boltzmann transport, 4 runs (10 atoms): from 3 s (4 bands, 50 irreducible k-points) to 7 s (5 bands, 660 irreducible k-points) on 4 vCPUs (Intel Xeon), summing to 19 s.", "Together these used 38 vCPU-minutes."]}}